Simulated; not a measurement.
{"property": "wetting of a surface by a metal: the energies of its first pseudomorphic layers", "metal": "Ni", "substrate": "bare MgO(100)", "series": ["Whole layers on bare MgO(100), by the metal", "Whole layers of Ni, by the substrate"], "slab": "The slab was cut from the bulk crystal, with 3 planes, of which the lowest is held. Its back is bare and relaxed. Its cell has 6 atoms.", "method": "Plane-wave PAW DFT, with a dipole correction, a 16×16 k-mesh shifted off Γ and 0.15 eV of Gaussian smearing, from which the energies are extrapolated to none. r²SCAN+rVV10 (cutoff 570 eV) chose the structures. PBEsol (510 eV) and rev-vdW-DF2 (510 eV) relaxed those again wherever they give a value, with no wider search. All are on r²SCAN+rVV10's lattice. In the DFT code each final energy had a search for lower electronic states with collinear spins, which doesn't try every magnetic order. There is no spin–orbit, zero-point or thermal term, and no vibrations were calculated. The free atom is in each method's lowest state, which needn't be the real atom's.", "search": "Each layer has one atom in the face's smallest cell. It was relaxed from several symmetric places on each of the lowest stacks so far. Each method then relaxed the best again from a shifted start with no symmetry, while the other places may be saddles. The face's smallest cell allows nothing with a longer period, such as a slightly denser or looser layer, a dislocation, a ripple, or an alloy or antiferromagnetic order within a layer, any of which could lie lower. The clean face is unreconstructed too, which favours wetting where the real one reconstructs.", "definitions": "A layer's energy is the best stack's with it less the best without it, for each atom, over the unstrained bulk metal. If the first is negative, a whole layer is lower than large islands on this bare surface, so the metal wets it in equilibrium. If it's positive, this pseudomorphic layer alone doesn't wet.", "known_errors": "This method missed our own mark against measurements. In r²SCAN+rVV10 the first layer's sign gave the observed growth in 29 of 35 pairs, and wrongly said 'wets' in 1 and 'does not wet' in 5, while guessing that metals alone are wetted gets 29. Most of the latter misses are cobalt's. Real growth needn't be in equilibrium, and no nitride or carbide was among those pairs. On twelve of their own faces, metals' layers, which should be zero, were within 0.04 eV of it (about 1% of their cohesive energies). The smallest cell can hold a layer that isn't stable. ", "doubts": ["Some of these results are doubtful; see the notes after them."], "layers'_energies_over_the_bulk_metal_eV": {"layer 1": {"r²SCAN+rVV10": 2.01, "PBEsol": 2.29, "rev-vdW-DF2": 2.09}, "layer 2": {"r²SCAN+rVV10": -0.11, "PBEsol": -0.25, "rev-vdW-DF2": -0.21}, "layer 3": {"r²SCAN+rVV10": 0.19, "PBEsol": 0.11, "rev-vdW-DF2": 0.1}}, "agreement_on_the_sign": {"layer 1": "all 3 methods agree", "layer 2": "all 3 methods agree", "layer 3": "all 3 methods agree"}, "first_layer's_change_of_the_surface_energy_J_per_m2": {"r²SCAN+rVV10": 3.65, "PBEsol": 4.16, "rev-vdW-DF2": 3.81}, "first_layer's_binding_against_free_atoms_eV": {"r²SCAN+rVV10": 2.84, "PBEsol": 3.17, "rev-vdW-DF2": 2.78}, "free_atom's_unpaired_electrons": {"r²SCAN+rVV10": 2.0, "PBEsol": 2.0, "rev-vdW-DF2": 2.0}, "bulk_metal_cohesive_energy_eV": {"r²SCAN+rVV10": 4.85, "PBEsol": 5.46, "rev-vdW-DF2": 4.88}, "in_r²SCAN+rVV10": {"surface_cell_ang": [[2.966, 0.0], [0.0, 2.966]], "bulk_metal": "fcc, with a = 3.466 Å", "principal_strains_of_the_layers_percent": {"against its own fcc (100)": [21.0, 21.0], "against bcc (100) at the same volume per atom": [7.8, 7.8]}, "clean_slab": {"highest_filled_and_lowest_empty_level_on_the_mesh_from_the_vacuum_eV": [-5.48, -1.31]}, "with 1 layer": {"neighbours_beneath_from_the_first_layer_up": ["1 O at 2.03 Å, and straight above O at a depth of 2.03 Å"], "top_layer's_other_places_over_this_one_eV": {"2 O at 2.99 Å and 2 Mg at 3.00 Å": 0.72}, "bader_charges_from_the_first_layer_up_e": [-0.08], "Hirshfeld_moments_from_the_first_layer_up_muB": [1.08], "top_layer's_d_band_centre_within_-10_to_8_eV_of_the_Fermi_level_eV": -1.42, "work_function_eV": 4.53, "atoms_ang": ["O 0.000 0.000 2.000", "Mg 1.483 1.483 2.040", "Mg 0.000 0.000 4.112", "O 1.483 1.483 4.129", "Mg 1.483 1.483 6.264", "O 0.000 0.000 6.195", "Ni 0.000 0.000 8.227"]}, "with 2 layers": {"neighbours_beneath_from_the_first_layer_up": ["1 O at 2.03 Å, and straight above O at a depth of 2.03 Å", "4 Ni at 2.32 Å, and straight above Mg at a depth of 2.96 Å"], "bader_charges_from_the_first_layer_up_e": [0.03, -0.12], "Hirshfeld_moments_from_the_first_layer_up_muB": [0.91, 0.73], "top_layer's_d_band_centre_within_-10_to_8_eV_of_the_Fermi_level_eV": -1.45, "work_function_eV": 4.56, "atoms_ang": ["O 0.000 0.000 2.000", "Mg 1.483 1.483 2.040", "Mg 0.000 0.000 4.111", "O 1.483 1.483 4.129", "Mg 1.483 1.483 6.263", "O 0.000 0.000 6.189", "Ni 0.000 0.000 8.221", "Ni 1.483 1.483 9.219"]}, "with 3 layers": {"neighbours_beneath_from_the_first_layer_up": ["1 O at 2.01 Å, and straight above O at a depth of 2.01 Å", "4 Ni at 2.43 Å, and straight above Mg at a depth of 3.15 Å", "1 Ni at 2.32 Å and 4 Ni at 2.37 Å, and straight above Ni at a depth of 2.32 Å"], "bader_charges_from_the_first_layer_up_e": [0.03, -0.1, -0.02], "Hirshfeld_moments_from_the_first_layer_up_muB": [0.73, 0.75, 0.74], "top_layer's_d_band_centre_within_-10_to_8_eV_of_the_Fermi_level_eV": -1.36, "work_function_eV": 4.44, "atoms_ang": ["O 0.000 0.000 2.000", "Mg 1.483 1.483 2.040", "Mg 0.000 0.000 4.110", "O 1.483 1.483 4.129", "Mg 1.483 1.483 6.264", "O 0.000 0.000 6.188", "Ni 0.000 0.000 8.201", "Ni 1.483 1.483 9.419", "Ni 2.966 2.966 10.525"]}}, "notes_on_the_results": {"doubts": ["The program questioned the state or energy of the free atom in rev-vdW-DF2 (unconfirmed_state)."]}, "run_times": ["r²SCAN+rVV10 relaxation of a clean slab (6 atoms): 30 s on 16 vCPUs (AMD EPYC).", "r²SCAN+rVV10 relaxation of whole layers, with the search for lower states, in the DFT code, 8 runs (7 to 9 atoms): 63 to 723 s each on 8 vCPUs (AMD EPYC).", "r²SCAN+rVV10 relaxation of whole layers from a shifted start, with no symmetry, in the DFT code, 7 runs (7 to 9 atoms): 65 to 188 s each on 8 vCPUs (AMD EPYC).", "PBEsol relaxation of a clean slab (6 atoms): 5 s on 16 vCPUs (AMD EPYC).", "PBEsol relaxation of whole layers, with the search for lower states, in the DFT code, 3 runs (7 to 9 atoms): 22 to 43 s each on 8 vCPUs (AMD EPYC).", "PBEsol relaxation of whole layers from a shifted start, with no symmetry, in the DFT code, 3 runs (7 to 9 atoms): 38 to 40 s each on 8 vCPUs (AMD EPYC).", "rev-vdW-DF2 relaxation of a clean slab (6 atoms): 7 s on 16 vCPUs (AMD EPYC).", "rev-vdW-DF2 relaxation of whole layers, with the search for lower states, in the DFT code, 3 runs (7 to 9 atoms): 30 to 53 s each on 8 vCPUs (AMD EPYC).", "rev-vdW-DF2 relaxation of whole layers from a shifted start, with no symmetry, in the DFT code, 3 runs (7 to 9 atoms): 44 to 60 s each on 8 vCPUs (AMD EPYC).", "r²SCAN+rVV10 single point of a clean slab, with the search for lower states, in the DFT code (6 atoms): 23 s on 16 vCPUs (AMD EPYC).", "r²SCAN+rVV10 states of a free atom in the DFT code (1 atoms): 123 s on 8 vCPUs (AMD EPYC).", "r²SCAN+rVV10 relaxation of a bulk metal in the DFT code (1 atoms): 11 s on 8 vCPUs (AMD EPYC).", "PBEsol single point of a clean slab, with the search for lower states, in the DFT code (6 atoms): 16 s on 16 vCPUs (AMD EPYC).", "PBEsol states of a free atom in the DFT code (1 atoms): 27 s on 8 vCPUs (AMD EPYC).", "PBEsol relaxation of a bulk metal in the DFT code (1 atoms): 9 s on 8 vCPUs (AMD EPYC).", "rev-vdW-DF2 single point of a clean slab, with the search for lower states, in the DFT code (6 atoms): 17 s on 16 vCPUs (AMD EPYC).", "rev-vdW-DF2 states of a free atom in the DFT code (1 atoms): 324 s on 8 vCPUs (AMD EPYC).", "rev-vdW-DF2 relaxation of a bulk metal in the DFT code (1 atoms): 10 s on 8 vCPUs (AMD EPYC)."]}